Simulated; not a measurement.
{"series": "Ordered monolayers: R = octyl; bare monoclinic ZrO₂(001); 2.48 molecules per nm²", "what_changes": "the head", "about": "These values are gathered from the members' own records, and the series may have further members that aren't given here. A pair of members is compared in the methods that have both. The methods disagree on it if two put it in opposite orders, each by more than any stated margin, and it's otherwise too close to tell if one is within that margin. Signs are counted likewise. A percentage is null where the mean size is within the margin. Agreement between methods doesn't show that they're right.", "quantities": [{"quantity": "the energy of the equation, per molecule, in eV", "methods_and_checks": ["Plane-wave PAW DFT in VASP 6.6.1, at 0 K with no vibrations. rev-vdW-DF2 relaxed the structures, and r²SCAN+rVV10, optB88-vdW and BEEF-vdW are single points on those. These calculations missed our marks against measured monolayers, as their changes of work function are off by 69 to 87%, mostly too negative, and their energies are unchecked. A second, harder search of 55 random layers found a packing over 0.1 eV lower for 3 of them, by up to 0.3 eV (16%). It moved their changes of work function, which depend strongly on the packing, by about 0.14 eV (12%) on average, and by up to 1.6 eV."], "members": [{"member": "R–COOH → RCOO* + H*", "note": "One of the face's O has moved by 2.1 Å under the layer, and the values include that change of the face.", "rev-vdW-DF2": -2.88, "r²SCAN+rVV10": -3.12, "optB88-vdW": -3.26, "BEEF-vdW": -2.37}, {"member": "R–NH₂ → RNH₂*", "note": "One of the face's O has moved by 1.7 Å under the layer, and the values include that change of the face.", "rev-vdW-DF2": -2.07, "r²SCAN+rVV10": -2.15, "optB88-vdW": -2.41, "BEEF-vdW": -1.69}, {"member": "R–OH → RO* + H*", "rev-vdW-DF2": -2.48, "r²SCAN+rVV10": -2.65, "optB88-vdW": -2.82, "BEEF-vdW": -1.98}, {"member": "R–PO(OH)₂ → RPO₃H* + H*", "note": "Protons moved as it relaxed. In each cell the molecules have given 4 to the face, where by the equation they give 2. The values are of the relaxed structure. One of the face's O has moved by 2.8 Å under the layer, and the values include that change of the face.", "rev-vdW-DF2": -4.0, "r²SCAN+rVV10": -4.42, "optB88-vdW": -4.4, "BEEF-vdW": -3.13}, {"member": "R–SH → RS* + H*", "note": "One of the face's O has moved by 2.2 Å under the layer, and the values include that change of the face.", "rev-vdW-DF2": -1.93, "r²SCAN+rVV10": -2.15, "optB88-vdW": -2.25, "BEEF-vdW": -1.41}, {"member": "R–SO₃H → RSO₃* + H*", "note": "One of the face's O has moved by 2.2 Å under the layer, and the values include that change of the face.", "rev-vdW-DF2": -3.28, "r²SCAN+rVV10": -3.58, "optB88-vdW": -3.7, "BEEF-vdW": -2.77}], "agreement": {"margin": 0.1, "all methods": {"on_each_member's_sign": {"agree": 6, "disagree": 0}, "on_each_pair's_order": {"agree": 14, "disagree": 0, "too_close_to_tell": 1}}, "r²SCAN+rVV10 against rev-vdW-DF2": {"on_each_member's_sign": {"agree": 6, "disagree": 0}, "on_each_pair's_order": {"agree": 14, "disagree": 0, "too_close_to_tell": 1}, "mean_difference": -0.238, "mean_absolute_difference_as_percent_of_the_mean_size": 8.6, "mean_absolute_difference_in_changes_between_members_as_percent_of_their_mean_size": 14.7}, "optB88-vdW against rev-vdW-DF2": {"on_each_member's_sign": {"agree": 6, "disagree": 0}, "on_each_pair's_order": {"agree": 15, "disagree": 0}, "mean_difference": -0.367, "mean_absolute_difference_as_percent_of_the_mean_size": 13.2, "mean_absolute_difference_in_changes_between_members_as_percent_of_their_mean_size": 5.0}, "BEEF-vdW against rev-vdW-DF2": {"on_each_member's_sign": {"agree": 6, "disagree": 0}, "on_each_pair's_order": {"agree": 15, "disagree": 0}, "mean_difference": 0.548, "mean_absolute_difference_as_percent_of_the_mean_size": 19.8, "mean_absolute_difference_in_changes_between_members_as_percent_of_their_mean_size": 17.5}}}, {"quantity": "the change of work function, in eV", "methods_and_checks": ["Plane-wave PAW DFT in VASP 6.6.1, at 0 K with no vibrations. rev-vdW-DF2 relaxed the structures, and r²SCAN+rVV10, optB88-vdW and BEEF-vdW are single points on those. These calculations missed our marks against measured monolayers, as their changes of work function are off by 69 to 87%, mostly too negative, and their energies are unchecked. A second, harder search of 55 random layers found a packing over 0.1 eV lower for 3 of them, by up to 0.3 eV (16%). It moved their changes of work function, which depend strongly on the packing, by about 0.14 eV (12%) on average, and by up to 1.6 eV."], "members": [{"member": "R–COOH → RCOO* + H*", "note": "One of the face's O has moved by 2.1 Å under the layer, and the values include that change of the face.", "rev-vdW-DF2": -1.76, "r²SCAN+rVV10": -1.79, "optB88-vdW": -1.76, "BEEF-vdW": -1.71}, {"member": "R–NH₂ → RNH₂*", "note": "One of the face's O has moved by 1.7 Å under the layer, and the values include that change of the face.", "rev-vdW-DF2": -1.93, "r²SCAN+rVV10": -1.96, "optB88-vdW": -1.94, "BEEF-vdW": -1.93}, {"member": "R–OH → RO* + H*", "rev-vdW-DF2": -1.31, "r²SCAN+rVV10": -1.31, "optB88-vdW": -1.31, "BEEF-vdW": -1.27}, {"member": "R–PO(OH)₂ → RPO₃H* + H*", "note": "Protons moved as it relaxed. In each cell the molecules have given 4 to the face, where by the equation they give 2. The values are of the relaxed structure. One of the face's O has moved by 2.8 Å under the layer, and the values include that change of the face.", "rev-vdW-DF2": -2.08, "r²SCAN+rVV10": -2.1, "optB88-vdW": -2.08, "BEEF-vdW": -1.99}, {"member": "R–SH → RS* + H*", "note": "One of the face's O has moved by 2.2 Å under the layer, and the values include that change of the face.", "rev-vdW-DF2": -1.02, "r²SCAN+rVV10": -1.0, "optB88-vdW": -1.01, "BEEF-vdW": -0.96}, {"member": "R–SO₃H → RSO₃* + H*", "note": "One of the face's O has moved by 2.2 Å under the layer, and the values include that change of the face.", "rev-vdW-DF2": -1.39, "r²SCAN+rVV10": -1.38, "optB88-vdW": -1.39, "BEEF-vdW": -1.32}], "agreement": {"margin": 0.3, "all methods": {"on_each_member's_sign": {"agree": 6, "disagree": 0}, "on_each_pair's_order": {"agree": 10, "disagree": 0, "too_close_to_tell": 5}}, "r²SCAN+rVV10 against rev-vdW-DF2": {"on_each_member's_sign": {"agree": 6, "disagree": 0}, "on_each_pair's_order": {"agree": 11, "disagree": 0, "too_close_to_tell": 4}, "mean_difference": -0.00833, "mean_absolute_difference_as_percent_of_the_mean_size": 1.2, "mean_absolute_difference_in_changes_between_members_as_percent_of_their_mean_size": 5.2}, "optB88-vdW against rev-vdW-DF2": {"on_each_member's_sign": {"agree": 6, "disagree": 0}, "on_each_pair's_order": {"agree": 11, "disagree": 0, "too_close_to_tell": 4}, "mean_difference": 0.0, "mean_absolute_difference_as_percent_of_the_mean_size": 0.2, "mean_absolute_difference_in_changes_between_members_as_percent_of_their_mean_size": 1.3}, "BEEF-vdW against rev-vdW-DF2": {"on_each_member's_sign": {"agree": 6, "disagree": 0}, "on_each_pair's_order": {"agree": 10, "disagree": 0, "too_close_to_tell": 5}, "mean_difference": 0.0517, "mean_absolute_difference_as_percent_of_the_mean_size": 3.3, "mean_absolute_difference_in_changes_between_members_as_percent_of_their_mean_size": 7.3}}}]}